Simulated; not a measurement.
{"property": "local vibrational modes of a defect", "host": "monoclinic HfO₂", "formula": "HfO2", "defect": "Si on a site of Hf paired with an interstitial Cu", "symbol": "Si_Hf–Cu_i", "charge": "0", "space_group_of_the_host": "P2_1/c", "series": ["Local modes of Si on a site of Hf paired with another defect, in monoclinic HfO₂", "Local modes of Si_Hf–Cu_i in monoclinic HfO₂, by charge", "Local modes of Si_Hf–Cu_i(0) across hosts"], "method": "Every value is calculated by DFT, and not measured, in the plane-wave PAW program VASP 6.6.1, and is in the meta-GGA r²SCAN unless it's under another method's name. The cell has 96 sites, on the lattice of r²SCAN in our DFT code, with one mean-value k-point, a cutoff of 500 eV and the PAW files Cu_GW, Hf_sv_GW, O_GW_new and Si. Each run began with a rough one in PBEsol. The form and spin that it starts from were the lowest at this charge in HSE06, in a search of many sites, shapes and spins in our DFT code, on an earlier build, in which this charge is stable for some Fermi levels. That leaves out states whose carrier spreads into the host's bands. Such a search misses a lower form in about 4% of cases. r²SCAN relaxed that start, and moved the light atom (Si#1) by ±0.02 Å along three axes. The other force constants began as the perfect supercell's in r²SCAN, with guessed springs for new bonds. Those that a local mode needs were then calculated, by further moves along it, until at least 95% of it lay along calculated moves. That analysis is by our own code. To compare methods, the screened hybrid HSE06 and the GGAs PBEsol and RPBE were each set to relax the defect in that cell, and to move it there along the highest of those modes, up to three (only the highest of a degenerate set), allowing for a small change in their shape. All keep that one lattice. Each method's own would change its values. There is no dispersion term, spin–orbit coupling, temperature or zero-point expansion of the lattice.", "lab_check": "For modes of heavier atoms, r²SCAN passed a check against 45 measured lines in semiconductors, with none in an oxide. It found no mode for one. Its harmonic values of the rest were 2.0% off on average and 9% at worst, and its changes between defects in one host were 8% off, with the right sign in 269 of the 270 that were over 3%. HSE06 was about 2% off, and PBEsol and RPBE 3 to 4% too low. Over both H and heavier atoms, 45 isotope shifts were 4.6% off. Most of the measured lines were read in abstracts, reviews and tables, and no mode in a gap of the host's bands was among them.", "known_error": "In 95 defects in oxides, nitrides and other crystals with wide gaps, a cell of about twice this size changed local modes by 0.5% on average and 2.6% at most, but for one that relaxed otherwise. A 2×2×2 k-mesh changed those of about 120 defects by 0.2% on average and 3% at most. Harder PAW files at 950 eV changed 115 defects' modes by 0.5% on average and 7% at most. Moving every atom changed three defects' by at most 0.2%. A mode near a band's edge can count as local in one cell and not in another, and one can be missed if it's weakly localised, above all in a gap, or if it lies mostly on a displaced neighbour. Under 1,000 cm⁻¹ HSE06's values, which come from its forces, are now and then rough. ", "definitions": "A local mode here lies outside the perfect crystal's phonon bands (over 1% above their top, or in a gap and 2.5% clear of them), and has at least 30% of its kinetic energy on the light atoms and their neighbours. The defect's other atoms may have modes of their own, which are given apart, and only where they were calculated and lie over 2% above the bands. The point group is that of the atoms within about 3 Å of the defect, to 0.05 Å. Modes that it makes degenerate are given as one, at their mean, since the cell's shape and its k-points can split them, and can lower the point group too. Wavenumbers are harmonic unless they're called anharmonic, and are for each element's commonest isotope. Whether a mode shows in infrared absorption or Raman scattering isn't calculated. A light atom's force constants and own wavenumbers are with every other atom held, along its three principal axes, and aren't lines of a spectrum. Its quartiles are those of the wavenumbers among which its kinetic energy along that axis is shared once all atoms move. Inside the host's bands these are rough, since they rest mostly on the perfect crystal's force constants, and are no sharp lines. A small v is a vacancy.", "structure_in_r²SCAN": {"shape": "One Cu lies between the sites, with 5 O at 2.02 to 2.22 Å, 1 Si at 2.16 Å and 2 Hf at 2.70 to 2.81 Å. One Si lies 0.80 Å from a 7-fold site of Hf, with 3 O at 1.64 to 1.68 Å and 1 Cu at 2.16 Å. Those two atoms are 2.16 Å apart.", "point_group": "C1", "atoms_Å": {"Si#1": "0.000 0.000 0.000", "O#2": "0.513 1.250 -0.922", "O#3": "1.125 -1.190 0.047", "O#4": "0.122 0.495 1.596", "Cu#5": "-2.085 -0.351 -0.436"}, "largest_force_left_eV/Å": 0.006}, "electrons_in_r²SCAN": {"net_spin_μB": 1, "moments_in_the_atoms'_spheres_μB": {"Si#1": 0.18, "Cu#5": 0.33}, "least_gap_within_one_spin_at_the_k_point_eV": 1.92, "energies_of_other_net_spins_above_it_unrelaxed_eV": {"3 μB": 3.53}}, "top_of_the_host's_phonon_bands_in_r²SCAN": "820 cm⁻¹, from the force constants of a perfect cell of 144 sites. Those lack the long-range field of the longest longitudinal optical waves, which may lie higher, or in a gap. Without that field a gap among the optical bands can also close, and a mode in it then isn't listed.", "local_modes": [{"r²SCAN_wavenumber_cm⁻¹": 943, "degeneracy": 1, "lies": "15% above the host's phonon bands", "shares_of_its_kinetic_energy": {"O#3": 0.47, "Si#1": 0.3, "O#2": 0.15}, "moves_for_a_longest_of_1": {"Si#1": "-0.23 0.50 -0.23", "O#2": "-0.20 -0.42 0.31", "O#3": "0.66 -0.75 -0.06", "O#4": "-0.02 0.07 0.15"}, "changes_of_bonds_with_those_moves": {"Si#1–O#2": -0.99, "Si#1–O#3": 1.53, "Si#1–O#4": 0.25, "Si#1–Cu#5": -0.2}, "isotopes_in_r²SCAN": [{"change": "³⁰Si in place of ²⁸Si at Si#1", "wavenumber_cm⁻¹": 934, "shift_cm⁻¹": -9.1}, {"change": "¹⁸O in place of ¹⁶O at O#3", "no_value": "It then mixes with other modes, or no longer counts as local."}], "by_method_cm⁻¹": {"r²SCAN": 943, "HSE06": 949, "PBEsol": 908, "RPBE": 922}, "methods'_range_as_%_of_their_mean": 4.4}, {"r²SCAN_wavenumber_cm⁻¹": 914, "degeneracy": 1, "lies": "11% above the host's phonon bands", "motion": "It mainly stretches O#2–Si#1.", "shares_of_its_kinetic_energy": {"O#2": 0.53, "O#3": 0.23, "Si#1": 0.17}, "moves_for_a_longest_of_1": {"Si#1": "-0.33 -0.15 0.24", "O#2": "0.36 0.75 -0.55", "O#3": "0.44 -0.49 -0.06", "O#4": "-0.02 0.05 0.08"}, "changes_of_bonds_with_those_moves": {"Si#1–O#2": 1.35, "Si#1–O#3": 0.76, "Si#1–Cu#5": -0.3}, "isotopes_in_r²SCAN": [{"change": "³⁰Si in place of ²⁸Si at Si#1", "wavenumber_cm⁻¹": 908, "shift_cm⁻¹": -5.2}, {"change": "¹⁸O in place of ¹⁶O at O#2", "wavenumber_cm⁻¹": 883, "shift_cm⁻¹": -30.6}], "by_method_cm⁻¹": {"r²SCAN": 914, "HSE06": 920, "PBEsol": 878, "RPBE": 888}, "methods'_range_as_%_of_their_mean": 4.6}], "light_atoms_in_r²SCAN": [{"atom": "Si#1", "neighbours_Å": {"O#2": 1.636, "O#3": 1.639, "O#4": 1.675, "Cu#5": 2.159}, "principal_axes": [{"axis": "-0.45 0.70 -0.55", "force_constant_eV/Å²": 42.6, "own_wavenumber_cm⁻¹": 644, "quartiles_cm⁻¹": [400, 530, 940]}, {"axis": "0.84 0.14 -0.52", "force_constant_eV/Å²": 32.3, "own_wavenumber_cm⁻¹": 560, "quartiles_cm⁻¹": [340, 480, 600]}, {"axis": "0.29 0.70 0.66", "force_constant_eV/Å²": 28.7, "own_wavenumber_cm⁻¹": 528, "quartiles_cm⁻¹": [320, 390, 710]}]}], "bonds_by_method_Å": {"mean from Si#1 to O#2, O#3 and O#4": {"r²SCAN": 1.65, "HSE06": 1.647, "PBEsol": 1.664, "RPBE": 1.662}}, "host_crystal": {"primitive_cell_Å": ["5.1136 0.0000 -0.0068", "0.0000 5.1816 0.0000", "-0.8647 0.0000 5.2237"], "supercell_matrices": {"96 sites": [[0, 0, -2], [2, 0, 1], [-1, -2, 0]]}}, "run_times": ["r²SCAN relaxation, force constants and local modes, in VASP, in the small cell (97 atoms): 4,732 s on 32 vCPUs (AMD EPYC).", "HSE06 relaxation and displacements, in VASP, in the small cell (97 atoms): 24,200 s on 32 vCPUs (AMD EPYC).", "PBEsol relaxation and displacements, in VASP, in the small cell (97 atoms): 1,203 s on 32 vCPUs (AMD EPYC).", "RPBE relaxation and displacements, in VASP, in the small cell (97 atoms): 1,549 s on 32 vCPUs (Intel Xeon).", "r²SCAN single point at another spin, in VASP, in the small cell (97 atoms): 239 s on 32 vCPUs (Intel Xeon)."]}